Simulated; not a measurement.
{"formula": "Zr2MnSi2", "space_group": "C2/m", "property": "Bader charges", "method": {"name": "r²SCAN, with Bader's analysis of the density", "program": "our DFT code", "known_error": "In our tests on over 100 crystals, our DFT code's and VASP's mean charges of an element differed by 0.01 e in the median, and by about 0.3 e at most, in perchlorates, where our DFT code's match a calculation with all the electrons."}, "notes": ["Sites are numbered by element in the order of the structure's list, and are given only where an element's atoms differ by 0.05 e or more.", "A Bader charge is not an oxidation state: in a salt it's usually smaller, and in an alloy it also counts how the atoms share the space.", "Our own script averages the atoms' charges, and gives any maximum of the density on a bond between two like atoms of a non-metal or metalloid to those atoms.", "Electrons between the atoms, as in an electride, count as an atom's unless the density has a maximum there.", "The remaining notes are on the crystal's structure and ground state.", "r²SCAN can give a metal moments that are too large, or that the real one lacks, and can choose the wrong order."], "structure": {"cell": {"a": 10.364, "b": 3.857, "c": 9.598, "beta": 118.75}, "sites": [["Zr", "4i", 0.0073, 0, 0.177], ["Zr", "4i", 0.1925, 0, 0.6063], ["Mn", "4i", 0.2791, 0, 0.1278], ["Si", "4i", 0.3683, 0, 0.9331], ["Si", "4i", 0.4827, 0, 0.6158]], "relaxed_in": "r²SCAN", "starting_structure": "a guess, made by putting other elements into another crystal's structure, and relaxing or resizing it with learned potentials"}, "values": {"mean_charges_e": {"Zr": 1.37, "Mn": 0.0, "Si": -1.38}, "charges_of_unlike_sites_e": {"Zr1": 1.41, "Zr2": 1.34, "Si1": -1.21, "Si2": -1.54}, "mean_basin_volumes_Å3": {"Zr": 15.3, "Mn": 13.6, "Si": 20.0}}, "ground_state": {"method": "r²SCAN", "program": "our DFT code", "energy_above_hull_meV_per_atom": 45, "magnetic_order": "antiferromagnetic"}, "run_times": {"this_property": ["Our DFT code, r²SCAN single point with Bader charges (20 atoms, 320 k-points, spin-polarised): 89 s on 16 vCPUs (AMD EPYC)."]}}